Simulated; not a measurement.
{"what": "One Ar atom of 50 eV hits Si(111), with one H on each top Si atom, after 5.2 exchanges per nm² of H for F, along the normal, as an ion from a plasma would", "aimed_at": "point 1 of an evenly scattered sequence", "series": "Other records change one of the energy, the projectile, the angle, the aim and the surface.", "method": "Born–Oppenheimer dynamics on r²SCAN forces from plane-wave PAW DFT in VASP, at a cutoff of 400 eV, with the PAW files Si_GW, H_GW, F_GW_new and Ar_GW, one k-point off Γ, Gaussian smearing of 0.08 eV and no dipole correction. Our script moved the atoms by velocity Verlet, with a varying time step. The slab was relaxed in r²SCAN, to forces of 0.04 eV/Å, and starts at rest, with no thermal or zero-point motion. The Ar arrives as a neutral atom with 50 eV far from the surface, and stands for an ion that has been neutralised on its way in. The atoms at the slab's back are on weak springs, with friction and a mass of at least 16 daltons, so that they take up the shock as a deep solid would. Atoms over 4.3 Å to the side of the first contact have a weaker friction, which takes up what would have spread sideways, unless the projectile has touched them or they're off their sites. Spin-polarised states are tried as atoms come loose. They're also tried every 70 steps while a bond is broken. From 287 fs on, up to 32 more trials come every four steps while a recoil of B, C, N, O, S, Se, Mo or W that has been torn from its bonds has no moment, or has come back with a high spin (when a lower one is tried), and up to 20 of them every ten steps while a bond is broken and there's no spin. A torn recoil counts as loose. If a trial's state is lower, and the atom or group that gains the moment is loose, that gets the difference back as motion, having been pulled back by too high a state. Otherwise the difference is lost. Whatever comes clear of the slab is taken out of the cell, and its energy is corrected for the rest of its way by calculating it and the slab apart. The run ends 60 fs after the last atom had 1 eV or was on its way out, or at a limit of time or steps. It goes on for up to 510 fs after the hardest collision while a halogen, or a projectile heavier than He, is driven in and most of the energy is potential, since it may then rebound. If a bond has changed, an atom other than H is over 2 Å from its place, or the slab has gained or lost an atom, it's then relaxed with its back held, which is a sudden quench.", "surface": "The slab was cut from the bulk crystal, with 3 bilayers and an H-capped back. The lowest bilayer and its H are held. The modified layer is the lowest of 9,189 structures that a search on learned potentials tried, of which r²SCAN+rVV10 in our DFT code relaxed and ranked the best. It needn't be the form that a plasma leaves. For this impact it was thickened by 3.1 Å of its crystal. The cell is Si₇₂F₆H₁₂, over 115 Å², and 13.3 Å thick. Here only 27 atoms count as its back, and the rest are free. Before the impact, as judged by distance, 6 of the cell's 6 F atoms are already bonded to the host (as 6 SiF).", "known_errors": "This is one trajectory, and no yield or mean. The first collision changes smoothly with the aim and the energy, but what leaves and what damage stays can change wholly with a shift of a few tenths of an Å, as a real surface's vibrations would bring. The surface is undamaged, where one under a plasma is soon disordered. The electrons stay in their ground state, so an ion's neutralisation energy and any heating of the electrons are left out. Along the part of its path that lies no more than 1 Å outside the slab, Lindhard and Scharff's formula puts the projectile's loss to them at 3.0 eV (6% of its energy), which is only a rough guide for so slow an atom. The usual cells' sizes and frictions were tested with the learned potential NEP89 and a ZBL repulsion, on 780 impacts of Ar at 25 to 75 eV on 13 surfaces, against cells of about 800 to 1,500 atoms, which for the amorphous ones were wider but no deeper. The projectile's fate was the same in 97%, and the energy that it kept differed by a mean 0.4% of the impact's. Where either cell lost an atom off its top, both lost as many in about 70%. The counts of broken bonds differed by 28% of their mean. This sort of impact hasn't been checked against measurements.", "doubts": ["Some of these results are doubtful; see the notes after them."], "depths": "Depths count down from the host's top, which is the highest atom of its own elements in the slab at rest, outside any loose molecule, and are negative above that. Bonds are judged by distance.", "first_atoms_near_the_line_of_flight_in_r²SCAN": [{"atom": "F", "depth_Å": -1.55, "off_the_line_by_Å": 1.28, "bonded_to": "1 Si", "its_shortest_bond_Å": 1.61, "Bader_charge_e": -0.85}, {"atom": "Si", "depth_Å": 0.06, "off_the_line_by_Å": 1.25, "bonded_to": "3 Si and 1 F", "its_shortest_bond_Å": 1.61, "Bader_charge_e": 0.81}, {"atom": "Si", "depth_Å": 0.79, "off_the_line_by_Å": 1.9, "bonded_to": "4 Si", "its_shortest_bond_Å": 2.34}, {"atom": "Si", "depth_Å": 0.8, "off_the_line_by_Å": 1.96, "bonded_to": "4 Si", "its_shortest_bond_Å": 2.34}], "outcome_in_r²SCAN": "The Ar is still trapped at the end, and once relaxed lies 3.0 Å beneath the host's top, 2.95 Å from the nearest Si. Nothing leaves within 565 fs. Once relaxed, atoms of the slab that have moved by over 1 Å: 5 Si, 2 F and 1 H (the deepest began 3.9 Å beneath the host's top), of which 2 took a like atom's place. The furthest move is 4.94 Å. Bonds between its remaining atoms that are broken: 8 Si–Si and 1 Si–F. New ones: 9 Si–Si, 1 Si–H and 1 Si–F (1.67 to 2.68 Å).", "the_trajectory_in_r²SCAN": {"fs": 565, "steps": 400, "the_projectile's_greatest_depth_Å": 5.69, "its_closest_approaches_Å": {"F": 1.63, "H": 2.64, "Si": 1.64}, "falls_to_a_lower_electronic_state": ["0.14 eV at 75 fs", "0.02 eV at 182 fs"], "greatest_kinetic_energy_of_one_of_the_slab's_atoms_eV": {"Si": {"in_the_trajectory": 8.06, "from_a_head-on_collision_of_two_free_atoms": 48.48}, "F": {"in_the_trajectory": 8.29, "from_a_head-on_collision_of_two_free_atoms": 43.68}, "H": {"in_the_trajectory": 0.33, "from_a_head-on_collision_of_two_free_atoms": 4.8}}, "where_the_energy_is_at_the_end_eV": {"the_motion_of_all_that_left": 0.0, "the_motion_of_all_that_stayed": 7.87, "potential_energy": 19.06, "taken_up_by_friction": 23.06, "lost_in_changes_of_electronic_state": 0.16, "lost_by_the_total's_error": -0.15}, "some_steps": {"columns": ["fs", "the projectile's depth, Å", "its kinetic energy, eV", "its nearest atom, Å", "the slab's kinetic energy, eV", "the potential energy, eV"], "rows": [[0.8, -4.52, 50.01, "F 3.24", 0.0, -0.01], [5.0, -3.88, 49.91, "F 2.65", 0.0, 0.09], [9.2, -3.23, 48.9, "F 2.12", 0.01, 1.07], [13.4, -2.59, 44.45, "F 1.71", 0.53, 4.99], [17.8, -1.98, 38.99, "F 1.66", 4.19, 6.8], [22.5, -1.36, 37.7, "F 2.08", 8.45, 3.8], [27.3, -0.76, 34.71, "Si 2.03", 9.0, 6.26], [32.3, -0.19, 30.95, "Si 2.14", 8.58, 10.43], [60.4, 2.71, 11.93, "Si 1.64", 13.11, 24.83], [130.7, 5.16, 1.56, "Si 2.87", 11.18, 34.03], [351.2, 3.49, 0.25, "Si 3.10", 9.68, 25.38], [553.8, 2.7, 0.17, "Si 2.73", 7.87, 19.19]]}}, "the_hardest_collision": {"about": "The step with the greatest force on the projectile, before anything had left. Its potential energy counts from the slab at rest and the projectile far away, and is a single point in each method on r²SCAN's structures. ", "fs": 60.4, "depth_Å": 2.71, "nearest_atom": "Si", "distance_Å": 1.64, "r²SCAN_force_eV_per_Å": 24.5, "the_projectile's_kinetic_energy_eV": 11.93, "potential_energy_eV": {"r²SCAN": 24.83, "r²SCAN+rVV10": 24.55, "PBEsol": 23.06, "RPBE": 25.36}, "the_methods'_spread": "2.30 eV, which is 5% of the impact's energy"}, "afterwards": {"about": "The slab was relaxed in r²SCAN to forces of 0.06 eV/Å, which can leave a few tenths of an eV of strain. The lasting energy is that of this slab over the untouched slab's and the free projectile's. The other methods' are single points on r²SCAN's structures. One k-point couples the damage to its periodic images, so each method's value includes +0.28 eV, by which a shifted 2×2 mesh changes r²SCAN's on the same structures.", "lasting_energy_eV (negative is downhill)": {"r²SCAN": 11.6, "r²SCAN+rVV10": 11.38, "PBEsol": 10.1, "RPBE": 11.09}, "methods_on_its_sign": "they agree", "starting_places_with_no_like_atom_within_1_Å": "3 Si, 2 F and 1 H", "the_projectile's_place": "1.20 -1.02 -3.05", "the_furthest_moves_of_over_1_Å": ["F from -1.13 0.60 1.55 to -5.37 3.14 1.51", "Si from 0.83 -0.51 -3.94 to -2.79 1.64 -3.62", "Si from -3.01 1.73 -0.80 to -2.93 1.23 1.02", "Si from -3.02 1.71 -3.15 to -2.67 1.58 -1.36", "Si from -3.02 -0.51 -3.93 to -1.58 -0.24 -4.52", "Si from 2.75 -1.62 -3.15 to 3.85 -2.31 -2.75", "H from -3.02 3.93 1.48 to -2.87 2.89 1.17", "F from -4.90 0.60 1.55 to -5.72 -0.03 1.86"]}, "starting_structure": {"about": "36 atoms at and beneath the first contact, relaxed in r²SCAN. All places are in Cartesian Å, with x and y from the aim, and z from the host's top. The line of flight crosses x = y = 0 at z = 3.56.", "cell": [[-5.766, 9.986, 0.0], [-5.766, -9.986, 0.0], [0.0, 0.0, 27.3]], "r²SCAN_gap_on_these_k-points_eV": 1.66, "atoms": ["F -1.13 0.60 1.55", "F 4.65 -2.74 1.55", "F 0.85 -2.73 1.55", "F 0.85 3.92 1.55", "F -4.90 0.60 1.55", "H 2.75 0.60 1.49", "H -3.02 -2.73 1.48", "H -3.02 3.93 1.48", "Si 2.75 0.60 0.00", "Si -3.01 -2.73 -0.01", "Si -3.02 3.93 -0.01", "Si 4.67 -2.73 -0.06", "Si -1.10 0.60 -0.06", "Si 0.83 -2.73 -0.07", "Si 0.83 3.93 -0.06", "Si -4.93 0.60 -0.06", "Si 0.84 1.71 -0.79", "Si -1.10 -1.62 -0.80", "Si 4.66 1.71 -0.80", "Si 0.84 -4.95 -0.79", "Si -1.10 5.04 -0.79", "Si -4.93 -1.62 -0.80", "Si 2.75 -1.60 -0.80", "Si -3.01 1.73 -0.80", "Si 2.75 5.05 -0.80", "Si -3.02 1.71 -3.15", "Si 0.83 -4.95 -3.15", "Si 0.83 1.71 -3.15", "Si -1.09 -1.62 -3.15", "Si 2.75 -1.62 -3.15", "Si 4.67 1.71 -3.15", "Si 0.83 -0.51 -3.94", "Si -1.09 2.82 -3.93", "Si -3.02 -0.51 -3.93", "Si 2.75 2.82 -3.93", "Si -1.09 -3.84 -3.94"]}, "notes_on_the_results": {"doubts": ["The run reached its limit of steps at 565 fs, so more might yet have happened."]}, "run_times": ["r²SCAN relaxation in VASP (90 atoms): 593 s on 32 vCPUs (AMD EPYC).", "single points of a free atom or molecule in VASP, in several spin states (r²SCAN) (1 atoms): 32 s on 16 vCPUs (AMD EPYC).", "a leg of a r²SCAN trajectory in VASP, 5 runs (91 atoms): 4,143 to 7,366 s each on 32 vCPUs (AMD EPYC).", "single points in VASP (r²SCAN, r²SCAN+rVV10, PBEsol, RPBE), 3 runs (90 to 91 atoms): 155 to 271 s each on 32 vCPUs (AMD EPYC, Intel Xeon).", "single points of a free atom or molecule in VASP, in several spin states (r²SCAN, r²SCAN+rVV10, PBEsol, RPBE) (1 atoms): 54 s on 16 vCPUs (AMD EPYC).", "r²SCAN relaxation in VASP, after an impact (91 atoms): 1,607 s on 32 vCPUs (AMD EPYC).", "single point in VASP (r²SCAN), 2 runs (90 to 91 atoms): 112 to 168 s each on 32 vCPUs (AMD EPYC, Intel Xeon).", "r²SCAN single point in VASP, with Bader's charges by critic2 (90 atoms): 138 s on 32 vCPUs (AMD EPYC)."]}